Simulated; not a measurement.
{"property": "segregation of a dopant, solute or vacancy to a planar fault", "host": "RuAl", "host_structure": "B2", "fault": "antiphase boundary on (1 1 0), with a shift of 1/2[1 -1 1]", "guest": "Ru on a site of Al", "series": ["Guests on sites of Al at the antiphase boundary on (1 1 0), with a shift of 1/2[1 -1 1] in B2 RuAl"], "definition": "A segregation energy is that of the cell with the guest at a site, less that with it at the reference, 11.6 Å from the fault's middle. A negative one means that the fault binds the guest. As the clean fault relaxed, its two sides moved 0.6 Å sideways from the ideal structure's.", "method": "r²SCAN, with plane waves and PAW, in a fixed periodic cell of 132 sites, in which the faults lie 23 Å apart and the guest 8.4 Å from its images. The learned potential PET-MAD, which knows no charge, relaxed 15 starts, with the guest or its neighbours pushed off each site. r²SCAN relaxed every atom, from each ideal site, keeping each start's symmetry. The plane waves faded out smoothly about a cutoff of 450 eV, with Gaussian smearing of 0.2 eV, and energies are taken to zero width. It was relaxed on 3×3×1 k-points, and its energy is on 9×8×2. The DFT code's search for lower electronic states ran on each final structure, on the coarser mesh, and included magnetic ones. PBEsol and RPBE repeated the main sites as single points on r²SCAN's structures, at 360 and 360 eV. The structures were scaled by 0.998 for PBEsol and 1.013 for RPBE, which brings the pure host to that functional's own volume. There is no spin–orbit coupling, and no vibration or temperature. Neighbours are listed out to 3.15 Å, or to 1.22 times the nearest one's distance if that is more.", "known_errors": "These segregation energies haven't been checked against measurements. Wider or longer cells, or denser k-meshes, moved the energies of ten substitutional solutes in nonmagnetic elemental metals by 0.005 eV (5%) on average, and at most by 0.02. Larger cells weren't tried in compounds. A search with three times the starts and no symmetry changed one of 13 cases drawn at random, none of them an interstitial, by over 0.01 eV. That was Ni in TiN, by 0.06, which can leave its site in several directions. A metal's expansion is an estimate, corrected by the finer mesh's stress and a guessed stiffness, and can differ by 0.05 Å from its relaxed structure's.", "segregation_energy_on_the_site_nearest_the_fault's_middle_eV": {"r2SCAN": -0.27, "PBEsol": -0.525, "RPBE": -0.398}, "agreement": "The methods agree on the sign. They span 0.255, or 64% of their mean size.", "sites": [{"height_ang": -1.13, "segregation_energy_eV": {"r2SCAN": -0.27, "PBEsol": -0.525, "RPBE": -0.398}, "r2SCAN": {"without_the_guest": {"neighbours_ang": "2 Ru at 2.525, 2 Ru at 2.578, 2 Ru at 2.598, 1 Ru at 2.761, 2 Al at 2.876, 1 Al at 2.922, 1 Al at 2.974, 2 Al at 2.983"}, "neighbours_ang": "1 Ru at 2.556, 1 Ru at 2.562, 2 Ru at 2.621, 1 Ru at 2.625, 1 Ru at 2.632, 1 Ru at 2.679, 1 Al at 2.706, 1 Al at 2.715, 1 Al at 2.981, 1 Al at 2.990, 1 Al at 3.069", "move_off_the_site_ang": 0.22, "moment_muB": 0.71, "segregation_on_the_coarser_mesh_eV": -0.246}}, {"height_ang": -3.19, "segregation_energy_eV": {"r2SCAN": 0.158, "PBEsol": 0.135, "RPBE": 0.126}, "r2SCAN": {"without_the_guest": {"neighbours_ang": "2 Ru at 2.574, 4 Ru at 2.583, 2 Ru at 2.670, 1 Al at 2.922, 1 Al at 2.965, 2 Al at 2.976, 2 Al at 2.983"}, "neighbours_ang": "2 Ru at 2.561, 4 Ru at 2.591, 1 Ru at 2.704, 1 Ru at 2.710, 1 Al at 2.958, 2 Al at 2.970, 3 Al at 2.990", "move_off_the_site_ang": 0.03, "moment_muB": 1.44, "segregation_on_the_coarser_mesh_eV": 0.179}}, {"height_ang": -5.28, "segregation_energy_eV": {"r2SCAN": 0.033}, "r2SCAN": {"without_the_guest": {"neighbours_ang": "4 Ru at 2.583, 4 Ru at 2.588, 1 Al at 2.965, 2 Al at 2.979, 3 Al at 2.984"}, "neighbours_ang": "3 Ru at 2.585, 3 Ru at 2.590, 2 Ru at 2.620, 2 Al at 2.977, 2 Al at 2.984, 1 Al at 2.992, 1 Al at 3.000", "move_off_the_site_ang": 0.03, "moment_muB": 1.43, "segregation_on_the_coarser_mesh_eV": 0.017}}, {"height_ang": -9.5, "segregation_energy_eV": {"r2SCAN": -0.005}, "r2SCAN": {"without_the_guest": {"neighbours_ang": "8 Ru at 2.583, 4 Al at 2.983, 2 Al at 2.987"}, "neighbours_ang": "6 Ru at 2.594, 2 Ru at 2.599, 2 Al at 2.984, 4 Al at 2.991", "move_off_the_site_ang": 0.0, "moment_muB": 1.42, "segregation_on_the_coarser_mesh_eV": -0.016}}, {"height_ang": -11.61, "role": "the reference", "stands_at_eV": 0.0, "r2SCAN": {"without_the_guest": {"neighbours_ang": "8 Ru at 2.584, 6 Al at 2.982"}, "neighbours_ang": "6 Ru at 2.594, 2 Ru at 2.599, 2 Al at 2.982, 4 Al at 2.989", "move_off_the_site_ang": 0.0, "moment_muB": 1.42}}], "relaxation_volume_at_the_reference_from_the_cell's_pressure_r2SCAN_ang3": 2.4, "clean_fault_r2SCAN": {"energy_mJ_per_m2": 610, "expansion_along_the_normal_ang": 0.17, "volume_for_each_site_ang3": 13.37}, "perfect_crystal_r2SCAN": {"space_group": "Pm-3m (221)", "unstrained_cell_to_which_the_indices_refer": {"a_ang": 2.983, "b_ang": 2.983, "c_ang": 2.983, "alpha": 90.0, "beta": 90.0, "gamma": 90.0}, "bulk_modulus_at_fixed_shape_and_sites_GPa": 220}, "structures_r2SCAN": {"about": "The atoms are those nearest the guest, in Å from it, with z along the fault's normal.", "cell_ang": [[0.0, 8.438, 0.0], [-8.95, 0.0, 0.0], [-1.492, 0.559, 23.374]], "at_a_height_of_-1.13_ang": ["Ru 0.000 0.000 0.000", "Ru 1.512 2.059 -0.104", "Ru -1.522 2.058 -0.101", "Ru 1.451 -0.085 -2.179", "Ru -1.462 -0.084 -2.177", "Ru 1.475 -2.171 -0.054", "Ru -1.487 -2.170 -0.053", "Ru -0.009 -1.690 2.078", "Al 1.489 0.388 2.226", "Al -1.509 0.388 2.223", "Al 2.975 -0.064 -0.182", "Al -2.984 -0.061 -0.181", "Al -0.007 2.035 -2.297", "Al -0.006 -2.219 -2.268", "Ru -0.008 2.476 2.011", "Ru 2.976 -1.706 2.050", "Ru -2.996 -1.707 2.051", "Al -0.005 4.168 -0.191", "Ru -0.010 0.414 4.253", "Al 2.996 2.015 -2.293", "Al -3.005 2.014 -2.292", "Al 2.978 -2.195 -2.271", "Al -2.989 -2.194 -2.272", "Al -0.005 -0.089 -4.349", "Ru 2.962 2.518 2.019", "Ru -2.985 2.517 2.021", "Al 1.458 -3.821 2.190", "Al -1.479 -3.822 2.192"], "at_the_reference": ["Ru 0.000 0.000 0.000", "Ru 1.499 -2.116 0.000", "Ru 1.499 2.116 0.001", "Ru -1.499 -2.116 -0.001", "Ru -1.499 2.116 0.000", "Ru -1.497 -0.002 2.120", "Ru 1.497 0.002 -2.120", "Ru 1.502 -0.002 2.121", "Ru -1.502 0.002 -2.121", "Al 2.982 -0.001 0.001", "Al -2.982 0.001 -0.001", "Al -0.002 -2.115 -2.111", "Al 0.002 2.115 2.111", "Al 0.001 -2.119 2.110", "Al -0.001 2.119 -2.110", "Al 0.000 4.219 0.000", "Al 2.990 -2.111 -2.112", "Al 2.988 2.114 -2.112", "Al -2.988 -2.114 2.112", "Al -2.990 2.111 2.112", "Al 2.992 -2.114 2.112", "Al 2.993 2.110 2.112", "Al -2.993 -2.110 -2.112", "Al -2.992 2.114 -2.112", "Al 0.002 -0.001 4.232", "Al -0.002 0.001 -4.232"]}, "run_times": ["r²SCAN relaxation of the perfect crystal, in the DFT code (2 atoms): 15 s on 8 vCPUs (AMD EPYC).", "a search of a boundary's structures on the learned potential PET-MAD (22 atoms): 35 s on 16 vCPUs (Intel Xeon).", "r²SCAN relaxation of a fault, with single points of it and of the perfect crystal, in the DFT code (22 atoms): 581 s on 16 vCPUs (AMD EPYC).", "a search of a guest's sites and forms on the learned potential PET-MAD (132 atoms): 54 s on 16 vCPUs (AMD EPYC).", "r²SCAN runs of the wide cell without a guest, in the DFT code, 2 runs (132 atoms): 271 to 456 s each on 16 vCPUs (AMD EPYC).", "r²SCAN relaxation and single point of a guest at one site, in the DFT code, 4 runs (132 atoms): 2,201 to 4,193 s each on 32 vCPUs (AMD EPYC, Intel Xeon).", "r²SCAN relaxation and single point of a guest at one site, in the DFT code (132 atoms): 2,720 s on 16 vCPUs (AMD EPYC).", "PBEsol search for the perfect crystal's volume, in the DFT code (2 atoms): 6 s on 8 vCPUs (AMD EPYC).", "PBEsol single points on r²SCAN's structures, in the DFT code (132 atoms): 627 s on 16 vCPUs (AMD EPYC).", "PBEsol single points on r²SCAN's structures, in the DFT code, 2 runs (132 atoms): 433 to 1,839 s each on 32 vCPUs (AMD EPYC, Intel Xeon).", "RPBE search for the perfect crystal's volume, in the DFT code (2 atoms): 9 s on 8 vCPUs (AMD EPYC).", "RPBE single points on r²SCAN's structures, in the DFT code (132 atoms): 839 s on 16 vCPUs (AMD EPYC).", "RPBE single points on r²SCAN's structures, in the DFT code, 2 runs (132 atoms): 473 to 749 s each on 32 vCPUs (Intel Xeon)."]}